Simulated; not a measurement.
{"property": "energy of a planar fault", "host": "BN", "host_structure": "zinc-blende", "fault": "antiphase boundary on (1 1 2)", "series": ["The antiphase boundary on (1 1 2) in zinc-blende crystals", "Planar faults in zinc-blende BN"], "definition": "The energy is the excess over the perfect crystal, for each unit of the fault's area. The two elements change places across the boundary, so that as built like atoms bond, as many of each. The cell's two boundaries aren't equivalent, and the energy is their mean.", "method": "r²SCAN, with plane waves and PAW, in a periodic cell of 160 atoms with no vacuum, and two boundaries in its 59 Å. The learned potential PET-MAD relaxed 4 shaken starts, and 4 in cells doubled in the plane. r²SCAN relaxed the ideal structure, the potential's lowest and a shake of the best, with the atoms and the cell's third vector free. No atom was added or removed. The plane waves faded out smoothly about a cutoff of 510 eV, with Gaussian smearing of 0.01 eV, and energies are taken to zero width. It was relaxed on 11×5×1 k-points, and its energy is on 18×8×1. The DFT code's search for lower electronic states ran on each final structure, and included magnetic ones. HSE06, PBEsol and LDA repeated it as single points on r²SCAN's structures, at 480, 480 and 480 eV. The structures were scaled by 0.999 for PBEsol and 0.992 for LDA, which brings the pure host to that functional's own volume. HSE06 took the coarser mesh, and its energies add r²SCAN's change from that to the finer one. There is no spin–orbit coupling, and no vibration or temperature. Neighbours are listed out to 1.91 Å, or to 1.22 times the nearest one's distance if that is more.", "known_errors": "Boundaries of this sort haven't been checked against measurements. Cells half as long again moved 14 faults' energies by 1.2 mJ/m² (0.5%) on average, and at most by 9 (2.5%). A search with about three times the starts changed none of 19 boundaries drawn at random.", "doubts": ["Some of these results are doubtful; see the notes after them."], "fault_energy_mJ_per_m2": {"r2SCAN": 7831, "HSE06": 7962, "PBEsol": 7387, "LDA": 7616}, "agreement": "The methods agree on the sign. They span 575, or 7% of their mean size.", "at_the_fault_r2SCAN": {"energy_for_each_cell_of_the_plane_meV": 7799.9, "area_of_that_cell_ang2": 15.96, "on_the_coarser_mesh_mJ_per_m2": 7821, "expansion_along_the_normal_ang": 0.054, "nearest_inequivalent_atoms": [{"element": "B", "height_ang": -1.9, "neighbours_ang": "1 N at 1.527, 1 N at 1.566, 1 N at 1.572, 1 N at 1.602", "bader_charge_e": 2.26}, {"element": "B", "height_ang": -1.84, "neighbours_ang": "1 N at 1.522, 1 N at 1.558, 2 N at 1.587", "bader_charge_e": 2.26}, {"element": "N", "height_ang": -1.21, "neighbours_ang": "1 B at 1.533, 1 B at 1.556, 1 B at 1.565, 1 B at 1.570", "bader_charge_e": -2.23}, {"element": "B", "height_ang": -1.18, "neighbours_ang": "2 N at 1.563, 1 N at 1.586, 1 B at 1.720", "bader_charge_e": 1.58}, {"element": "B", "height_ang": -1.1, "neighbours_ang": "1 N at 1.549, 2 N at 1.554, 1 N at 1.569", "bader_charge_e": 2.26}, {"element": "N", "height_ang": -1.09, "neighbours_ang": "1 N at 1.513, 1 B at 1.569, 2 B at 1.587", "bader_charge_e": -1.55}, {"element": "B", "height_ang": -0.43, "neighbours_ang": "1 N at 1.556, 2 N at 1.571, 1 B at 1.720", "bader_charge_e": 1.52}, {"element": "N", "height_ang": -0.43, "neighbours_ang": "1 N at 1.318, 1 B at 1.573, 1 B at 1.602", "bader_charge_e": -0.97}, {"element": "B", "height_ang": -0.42, "neighbours_ang": "1 N at 1.560, 1 N at 1.597, 2 B at 1.628", "bader_charge_e": 0.85}, {"element": "N", "height_ang": -0.37, "neighbours_ang": "1 N at 1.513, 2 B at 1.554, 1 B at 1.597", "bader_charge_e": -1.52}]}, "starts_on_the_coarser_mesh_r2SCAN": [{"start": "the ideal structure", "atoms": 160, "energy_mJ_per_m2": 7964, "sideways_move_from_the_ideal_ang": 0.17}, {"start": "the potential's lowest", "atoms": 160, "energy_mJ_per_m2": 7821, "sideways_move_from_the_ideal_ang": 0.18, "ended": "as the one given"}, {"start": "a shake of the best", "atoms": 160, "energy_mJ_per_m2": 7821, "sideways_move_from_the_ideal_ang": 0.18}], "perfect_crystal_r2SCAN": {"space_group": "F-43m (216)", "unstrained_cell_to_which_the_indices_refer": {"a_ang": 3.61, "b_ang": 3.61, "c_ang": 3.61, "alpha": 90.0, "beta": 90.0, "gamma": 90.0}, "bulk_modulus_at_fixed_shape_and_sites_GPa": 391, "unstrained_gap_eV": 5.0, "atoms": [{"element": "B", "neighbours_ang": "4 N at 1.563", "bader_charge_e": 2.26}, {"element": "N", "neighbours_ang": "4 B at 1.563", "bader_charge_e": -2.26}]}, "structure_r2SCAN": {"space_group": "P-1 (2)", "cell_ang": [[2.552, 0.0, 0.0], [0.0, 6.252, 0.0], [-0.145, 1.998, 59.053]], "atoms_ang": ["B 1.395 4.143 0.290", "N 1.395 2.580 0.279", "B 0.119 2.057 1.026", "N 0.119 0.495 1.015", "B 1.395 6.224 1.762", "N 1.395 4.661 1.751", "B 0.119 4.138 2.498", "N 0.119 2.576 2.487", "B 1.395 2.053 3.235", "N 1.395 0.490 3.224", "B 0.119 6.220 3.971", "N 0.119 4.657 3.959", "B 1.395 4.134 4.706", "N 1.395 2.571 4.695", "B 0.119 2.049 5.443", "N 0.119 0.486 5.433", "B 1.395 6.215 6.181", "N 1.395 4.653 6.166", "B 0.118 4.130 6.913", "N 0.119 2.567 6.903", "B 1.395 2.044 7.651", "N 1.396 0.482 7.643", "B 0.120 6.210 8.391", "N 0.117 4.648 8.373", "B 1.393 4.126 9.119", "N 1.394 2.562 9.110", "B 0.118 2.041 9.860", "N 0.123 0.477 9.858", "B 1.401 6.201 10.603", "N 1.390 4.645 10.575", "B 0.110 4.121 11.323", "N 0.116 2.557 11.316", "B 1.392 2.041 12.068", "N 1.413 0.473 12.085", "B 0.140 6.170 12.810", "N 0.099 4.644 12.771", "B 1.361 4.127 13.532", "N 1.388 2.563 13.509", "B 0.104 2.100 14.283", "N 0.252 0.534 14.284", "N 1.116 6.284 15.143", "B 1.265 4.717 15.145", "N -0.020 4.255 15.919", "B 0.007 2.691 15.896", "N 1.269 2.173 16.657", "B 1.228 6.899 16.618", "N -0.045 6.344 17.343", "B -0.024 4.776 17.360", "N 1.252 4.260 18.112", "B 1.258 2.696 18.105", "N -0.022 2.173 18.852", "B -0.033 6.868 18.825", "N 1.245 6.340 19.570", "B 1.250 4.777 19.568", "N -0.026 4.255 20.317", "B -0.024 2.692 20.309", "N 1.251 2.169 21.055", "B 1.248 6.859 21.037", "N -0.028 6.336 21.784", "B -0.026 4.773 21.776", "N 1.250 4.250 22.525", "B 1.250 2.687 22.514", "N -0.026 2.165 23.261", "B -0.027 6.854 23.247", "N 1.249 6.331 23.995", "B 1.250 4.769 23.985", "N -0.027 4.246 24.733", "B -0.027 2.683 24.722", "N 1.250 2.160 25.469", "B 1.250 6.850 25.457", "N -0.027 6.327 26.204", "B -0.027 4.764 26.193", "N 1.250 4.242 26.941", "B 1.250 2.679 26.930", "N -0.027 2.156 27.677", "B -0.027 6.845 27.665", "N 1.250 6.323 28.413", "B 1.250 4.760 28.402", "N -0.027 4.237 29.149", "B -0.027 2.674 29.138", "N 1.250 2.152 29.886", "B 1.250 6.841 29.874", "N -0.027 6.318 30.622", "B -0.027 4.755 30.610", "N 1.250 4.233 31.357", "B 1.250 2.670 31.346", "N -0.027 2.147 32.094", "B -0.027 6.837 32.083", "N 1.250 6.314 32.831", "B 1.250 4.751 32.818", "N -0.027 4.229 33.565", "B -0.027 2.666 33.555", "N 1.250 2.143 34.303", "B 1.250 6.832 34.292", "N -0.027 6.310 35.040", "B -0.027 4.747 35.025", "N 1.250 4.224 35.772", "B 1.250 2.662 35.764", "N -0.027 2.139 36.513", "B -0.027 6.828 36.502", "N 1.250 6.306 37.250", "B 1.250 4.742 37.231", "N -0.027 4.221 37.975", "B -0.027 2.658 37.973", "N 1.250 2.134 38.726", "B 1.250 6.824 38.714", "N -0.027 6.302 39.464", "B -0.027 4.736 39.433", "N 1.250 4.216 40.169", "B 1.250 2.658 40.184", "N -0.027 2.128 40.947", "B -0.027 6.820 40.929", "N 1.250 6.298 41.681", "B 1.250 4.719 41.634", "N -0.027 4.211 42.342", "B -0.027 2.690 42.400", "N 1.250 2.123 43.154", "B 1.250 6.806 43.144", "N -0.027 6.292 43.868", "B -0.027 4.695 43.825", "B 1.250 4.120 44.656", "N 1.250 2.523 44.614", "B -0.027 2.009 45.337", "N -0.027 6.692 45.327", "B 1.250 6.125 46.081", "N 1.250 4.604 46.139", "B -0.027 4.096 46.847", "N -0.027 2.516 46.800", "B 1.250 1.995 47.552", "N 1.250 6.687 47.534", "B -0.027 6.157 48.297", "N -0.027 4.598 48.313", "B 1.250 4.079 49.048", "N 1.250 2.512 49.018", "B -0.027 1.991 49.767", "N -0.027 6.681 49.756", "B 1.250 6.157 50.508", "N 1.250 4.594 50.507", "B -0.027 4.072 51.250", "N -0.027 2.509 51.231", "B 1.250 1.986 51.979", "N 1.250 6.676 51.968", "B -0.027 6.153 52.717", "N -0.027 4.590 52.710", "B 1.250 4.068 53.456", "N 1.250 2.505 53.441", "B -0.027 1.982 54.189", "N -0.027 6.672 54.178", "B 1.250 6.149 54.926", "N 1.250 4.586 54.916", "B -0.027 4.064 55.663", "N -0.027 2.501 55.651", "B 1.250 1.978 56.398", "N 1.250 6.668 56.387", "B -0.027 6.145 57.135", "N -0.027 4.582 57.124", "B 1.250 4.059 57.871", "N 1.250 2.497 57.859", "B -0.027 1.974 58.607", "N -0.027 6.663 58.596"]}, "notes_on_the_results": {"doubts": ["The two unlike boundaries charge each other, so that in r²SCAN an electron's potential energy changes by about 4.5 eV from one to the other. So the energy depends on their spacing, and no band edges are given, as the cell's aren't a lone boundary's."]}, "run_times": ["r²SCAN relaxation of the perfect crystal, in the DFT code (2 atoms): 6 s on 8 vCPUs (AMD EPYC).", "a search of a boundary's structures on the learned potential PET-MAD (160 atoms): 150 s on 16 vCPUs (AMD EPYC).", "r²SCAN relaxation of a fault, with single points of it and of the perfect crystal, in the DFT code, in which at least one calculation stopped for want of memory (160 atoms): 16,228 s on 16 vCPUs (Intel Xeon).", "HSE06 single points on r²SCAN's structures, in the DFT code (160 atoms): 1,965 s on 32 vCPUs (AMD EPYC).", "PBEsol search for the perfect crystal's volume, in the DFT code (2 atoms): 4 s on 8 vCPUs (AMD EPYC).", "PBEsol single points on r²SCAN's structures, in the DFT code (160 atoms): 287 s on 32 vCPUs (Intel Xeon).", "PBEsol single points on r²SCAN's structures, in the DFT code (160 atoms): 4,206 s on 16 vCPUs (Intel Xeon).", "LDA search for the perfect crystal's volume, in the DFT code (2 atoms): 3 s on 8 vCPUs (AMD EPYC).", "LDA single points on r²SCAN's structures, in the DFT code (160 atoms): 322 s on 32 vCPUs (AMD EPYC 9755).", "LDA single points on r²SCAN's structures, in the DFT code (160 atoms): 651 s on 16 vCPUs (Intel Xeon).", "TASK single points on r²SCAN's structures, in the DFT code (160 atoms): 470 s on 32 vCPUs (AMD EPYC 9755).", "TASK single points on r²SCAN's structures, in the DFT code (160 atoms): 3,413 s on 16 vCPUs (Intel Xeon)."]}